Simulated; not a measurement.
{"material": "amorphous Sb₂₂Si₁₃Ge₁₂Se₃₂.₉S₂₀.₁", "family": "chalcogenide glasses", "design": {"Ge": 12, "As": 0, "Sb": 22, "Si": 13, "Ga": 0, "chalcogens": {"Se": 62, "S": 38}}, "nominal_atomic_percent": {"Sb": 22, "Si": 13, "Ge": 12, "Se": 32.86, "S": 20.14}, "method": "One small cell of this glass, which a learned potential quenched from the melt. r²SCAN-D3 in the DFT code relaxed the atoms without spin, in a cell whose volume the potential had set, and HSE06 was run on the result. A gap lies between a cell's highest filled and lowest empty levels at Γ. The gap without tail states leaves about four orbitals per hundred atoms out of each band. The formation energy is from the elements' crystals, with no correction. The quench is many orders of magnitude faster than any real melt's, and the glass has no hydrogen or pores, so a deposited film may be denser or lighter. This composition may crystallise or unmix when it is really melted. In tests r²SCAN-D3 lowered the potential's resting cells by 20 to 75 meV/atom, so the potential's structures are approximate.", "check_against_measurements": "None of these values has been checked against measurements.", "atoms_in_the_cell": {"Ge": 10, "S": 16, "Sb": 18, "Se": 27, "Si": 10}, "shows_crystalline_order": false, "formation_energy_ev_per_atom": -0.251, "r2scan_gap_ev": 0.693, "r2scan_gap_without_tail_states_ev": 1.543, "hse06_gap_ev": 1.048, "hse06_gap_without_tail_states_ev": 1.927, "relaxation": {"converged": true, "steps": 18, "energy_change_ev": -2.467, "largest_force_left_ev_per_angstrom": 0.036}, "structure_from_the_learned_potential": {"cubic_cell_side_angstrom": 13.415, "positions_angstrom": {"Ge": [[12.346, 10.542, 12.034], [5.587, 4.017, 8.662], [5.116, 3.598, 12.658], [2.812, 5.686, 10.273], [8.603, 7.159, 6.352], [6.617, 8.313, 10.333], [9.362, 6.278, 11.26], [7.402, 1.138, 1.914], [2.612, 3.338, 12.884], [1.092, 6.927, 7.882]], "S": [[4.874, 8.461, 8.823], [11.924, 4.505, 5.576], [1.088, 6.783, 5.604], [0.387, 10.578, 6.694], [5.651, 7.43, 3.992], [2.933, 12.802, 5.863], [1.578, 1.872, 11.492], [13.019, 0.265, 4.792], [1.193, 10.664, 3.501], [10.907, 11.823, 8.127], [5.747, 10.042, 11.937], [1.695, 5.329, 12.21], [4.484, 10.606, 2.454], [8.892, 5.791, 4.123], [7.018, 10.558, 4.497], [11.084, 8.001, 5.695]], "Sb": [[5.427, 12.215, 10.725], [5.826, 11.454, 7.923], [9.166, 9.276, 13.249], [2.704, 8.398, 9.88], [8.22, 3.29, 8.297], [10.217, 7.899, 3.281], [9.941, 1.136, 2.979], [12.52, 11.236, 4.703], [6.506, 7.193, 1.683], [1.512, 2.986, 1.871], [11.355, 0.829, 8.19], [2.426, 0.264, 2.213], [10.719, 0.89, 11.066], [3.594, 4.486, 3.161], [6.148, 4.26, 1.68], [8.768, 3.092, 11.167], [3.328, 9.487, 12.569], [3.987, 6.865, 0.252]], "Se": [[10.345, 8.916, 10.862], [3.689, 9.354, 5.865], [4.159, 0.447, 0.255], [7.543, 12.177, 1.135], [0.98, 4.526, 8.657], [11.258, 10.328, 0.844], [0.206, 8.384, 12.314], [5.38, 5.286, 10.841], [7.881, 9.92, 8.445], [5.874, 0.493, 3.74], [0.522, 0.498, 8.407], [9.176, 2.344, 5.145], [7.592, 13.399, 7.694], [10.79, 3.445, 2.172], [4.311, 5.242, 7.004], [1.811, 2.689, 5.606], [2.788, 12.092, 10.59], [4.022, 2.182, 8.719], [0.827, 12.614, 0.402], [8.885, 12.415, 11.104], [9.321, 5.654, 8.092], [11.651, 5.378, 11.17], [2.488, 6.715, 2.311], [12.456, 7.959, 8.576], [12.446, 6.756, 2.785], [9.581, 6.77, 0.342], [6.546, 1.865, 11.787]], "Si": [[2.323, 0.08, 12.343], [2.048, 10.895, 5.433], [6.226, 11.812, 2.94], [12.493, 6.485, 5.032], [1.151, 0.566, 6.231], [12.209, 7.509, 10.776], [10.261, 4.144, 4.276], [2.769, 3.619, 7.46], [8.921, 11.957, 8.866], [5.193, 9.495, 4.14]]}}, "structure_relaxed_by_dft": {"cubic_cell_side_angstrom": 13.415, "positions_angstrom": {"Ge": [[12.286, 10.349, 12.169], [5.619, 4.118, 8.799], [5.351, 3.903, 12.728], [2.921, 5.711, 10.196], [8.641, 7.157, 5.638], [6.664, 8.505, 10.527], [9.366, 5.996, 11.0], [7.315, 0.939, 1.745], [2.808, 3.502, 12.926], [1.231, 6.835, 7.585]], "S": [[5.008, 8.683, 8.954], [11.841, 4.295, 5.566], [1.018, 6.577, 5.237], [0.204, 10.598, 6.793], [5.622, 7.376, 4.3], [2.879, 12.677, 6.001], [1.696, 2.076, 11.575], [13.038, 0.48, 4.928], [1.05, 10.764, 3.579], [10.67, 12.361, 7.794], [5.709, 10.091, 12.136], [1.94, 5.478, 12.268], [4.419, 10.471, 2.698], [8.853, 5.346, 3.978], [6.761, 10.63, 4.914], [11.126, 7.755, 5.128]], "Sb": [[5.356, 12.306, 10.856], [5.573, 11.213, 8.191], [9.123, 9.075, 13.023], [2.601, 8.549, 10.044], [8.085, 3.59, 7.928], [10.154, 7.294, 2.721], [9.756, 0.684, 3.023], [12.435, 11.45, 4.807], [6.603, 7.316, 1.971], [1.786, 3.143, 1.916], [11.493, 1.261, 8.106], [2.657, 0.372, 2.25], [10.873, 1.287, 11.027], [3.71, 4.751, 3.295], [6.226, 4.437, 1.854], [8.769, 3.289, 10.746], [3.336, 9.517, 12.647], [4.212, 6.984, 0.263]], "Se": [[10.497, 8.962, 10.72], [3.402, 9.194, 6.006], [4.288, 0.376, 0.195], [7.575, 11.811, 1.481], [0.834, 4.474, 8.493], [11.18, 9.779, 0.974], [0.311, 8.277, 12.034], [5.689, 5.53, 10.912], [7.96, 10.226, 8.7], [5.702, 0.495, 3.688], [0.555, 0.571, 8.477], [9.16, 1.984, 5.226], [7.229, 0.283, 8.125], [10.877, 2.934, 2.208], [4.362, 5.239, 7.075], [2.289, 2.577, 5.664], [2.803, 12.264, 10.586], [4.034, 2.373, 9.099], [0.835, 12.85, 0.475], [9.39, 12.594, 11.132], [8.5, 6.181, 7.885], [11.733, 5.267, 11.221], [2.651, 6.922, 2.267], [12.379, 7.677, 8.331], [12.418, 6.096, 2.379], [8.962, 6.477, 0.056], [6.762, 2.102, 11.822]], "Si": [[2.352, 0.226, 12.4], [1.895, 10.825, 5.537], [6.122, 11.751, 3.171], [12.496, 6.136, 4.669], [1.248, 0.638, 6.297], [12.263, 7.347, 10.532], [10.28, 3.689, 4.248], [2.783, 3.642, 7.64], [8.849, 12.387, 8.895], [5.061, 9.41, 4.435]]}}, "run_times": ["a learned potential's quench at 0.5 K/ps in LAMMPS, 4 melts to a run, 4 runs (399 to 401 atoms): 5,772 to 7,921 s each on 4 vCPUs (AMD EPYC).", "a learned potential's quench of 6 small cells in LAMMPS (80 atoms): 246 s on 4 vCPUs (AMD EPYC).", "r²SCAN-D3 relaxation, 6 runs (80 to 83 atoms): 152 to 400 s each on 16 vCPUs (Intel Xeon).", "r²SCAN-D3 single point, 6 runs (80 to 83 atoms): 10 to 37 s each on 16 vCPUs (Intel Xeon).", "HSE06 single point, 6 runs (80 to 83 atoms): 38 to 71 s each on 16 vCPUs (Intel Xeon)."]}